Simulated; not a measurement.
{"property": "segregation of a dopant, solute or vacancy to a planar fault", "host": "CdTe", "host_structure": "zinc-blende", "fault": "intrinsic stacking fault on (1 1 1)", "guest": "interstitial Li, at a charge of +1", "series": ["Interstitials at the intrinsic stacking fault on (1 1 1) in zinc-blende CdTe"], "definition": "A segregation energy is that of the cell with the guest at a site, less that with it at the reference, 5.2 Å from the fault's middle. A negative one means that the fault binds the guest. The cell has a uniform background of opposite charge, and no free carriers. The record is for this charge alone, which needn't be the stable one. The fault is polar: in r²SCAN an electron's potential energy steps by +0.015 eV across it, as the height rises towards the cation face. So a positive guest lies 0.015 eV higher anywhere below the fault, until free carriers screen the step. Its energies are shifted to count from the crystal on the other side, with the repeated cell's own field taken out. Every method takes r²SCAN's step, so they agree more than they otherwise would.", "method": "r²SCAN, with plane waves and PAW, in a fixed periodic cell of 120 sites, in which the faults lie 19 Å apart and the guest 16.1 Å from its images. The learned potential PET-MAD, which knows no charge, relaxed 20 starts, in the empty spheres and bonds near the fault and far from it. r²SCAN relaxed every atom from 19 starts, among them the potential's lowest forms, shaken and without symmetry. The plane waves faded out smoothly about a cutoff of 390 eV, with Gaussian smearing of 0.01 eV, and energies are taken to zero width. The k-mesh was 2×2×1, shifted off Γ. The DFT code's search for lower electronic states ran on each final structure, and included magnetic ones. HSE06 and PBEsol repeated the main sites as single points on r²SCAN's structures, at 300 and 300 eV. The structures were scaled by 0.990 for PBEsol, which brings the pure host to that functional's own volume. There is no spin–orbit coupling, and no vibration or temperature. Neighbours are listed out to 3.46 Å, or to 1.22 times the nearest one's distance if that is more.", "known_errors": "No segregation energy has been checked against a measurement. Wider or longer cells moved ten guests' energies by 0.003 eV (3%) on average, and at most by 0.019. A search with about three times the starts, and harder shakes, changed one of 32 cases drawn at random by over 0.01 eV: an interstitial H, by 0.08. None of those guests had a lone pair.", "segregation_energy_on_the_lowest_site_found_in_the_fault's_own_layers_eV": {"r2SCAN": 0.129, "HSE06": 0.146, "PBEsol": 0.088}, "agreement": "The methods agree on the sign. They span 0.058, or 48% of their mean size.", "lowest_site_near_the_fault": {"height_ang": 6.16, "segregation_energy_eV": {"r2SCAN": 0.004, "HSE06": 0.003, "PBEsol": 0.005}}, "sites": [{"height_ang": -1.6, "segregation_energy_eV": {"r2SCAN": 0.133}, "r2SCAN": {"neighbours_ang": "3 Te at 2.875, 3 Cd at 3.304, 3 Cd at 3.473", "bader_charge_e": 0.9, "gap_on_a_mesh_that_misses_the_band_edges_eV": 2.13}}, {"height_ang": 2.17, "segregation_energy_eV": {"r2SCAN": 0.129, "HSE06": 0.146, "PBEsol": 0.088}, "r2SCAN": {"neighbours_ang": "3 Te at 2.884, 3 Cd at 3.294, 3 Cd at 3.482", "bader_charge_e": 0.9, "gap_on_a_mesh_that_misses_the_band_edges_eV": 2.15}}, {"height_ang": -5.21, "role": "the reference", "stands_at_eV": 0.015, "r2SCAN": {"neighbours_ang": "4 Te at 2.829, 3 Cd at 3.364, 3 Cd at 3.370", "bader_charge_e": 0.89, "gap_on_a_mesh_that_misses_the_band_edges_eV": 2.1}}, {"height_ang": 5.21, "segregation_energy_eV": {"r2SCAN": 0.214}, "r2SCAN": {"neighbours_ang": "3 Cd at 3.034, 1 Cd at 3.045, 3 Te at 3.208, 3 Te at 3.227", "bader_charge_e": 0.9, "gap_on_a_mesh_that_misses_the_band_edges_eV": 2.1}}, {"height_ang": 6.16, "segregation_energy_eV": {"r2SCAN": 0.004, "HSE06": 0.003, "PBEsol": 0.005}, "r2SCAN": {"neighbours_ang": "4 Te at 2.829, 3 Cd at 3.363, 3 Cd at 3.368", "bader_charge_e": 0.89, "gap_on_a_mesh_that_misses_the_band_edges_eV": 2.1}}, {"height_ang": -6.16, "segregation_energy_eV": {"r2SCAN": 0.23}, "r2SCAN": {"neighbours_ang": "4 Cd at 3.037, 4 Te at 3.216, 2 Te at 3.220", "bader_charge_e": 0.9, "gap_on_a_mesh_that_misses_the_band_edges_eV": 2.07}}, {"height_ang": 8.99, "segregation_energy_eV": {"r2SCAN": 0.219}, "r2SCAN": {"neighbours_ang": "3 Cd at 3.033, 1 Cd at 3.041, 3 Te at 3.210, 3 Te at 3.225", "bader_charge_e": 0.9, "gap_on_a_mesh_that_misses_the_band_edges_eV": 2.07}}, {"height_ang": -9.0, "segregation_energy_eV": {"r2SCAN": 0.021}, "r2SCAN": {"neighbours_ang": "4 Te at 2.829, 6 Cd at 3.365", "bader_charge_e": 0.89, "gap_on_a_mesh_that_misses_the_band_edges_eV": 2.08}}], "clean_fault_r2SCAN": {"energy_mJ_per_m2": 9.3, "expansion_along_the_normal_ang": 0.017, "volume_for_each_site_ang3": 35.28}, "perfect_crystal_r2SCAN": {"space_group": "F-43m (216)", "unstrained_cell_to_which_the_indices_refer": {"a_ang": 6.558, "b_ang": 6.558, "c_ang": 6.558, "alpha": 90.0, "beta": 90.0, "gamma": 90.0}, "bulk_modulus_at_fixed_shape_and_sites_GPa": 40, "unstrained_gap_eV": 1.17}, "structures_r2SCAN": {"about": "The atoms are those nearest the guest, in Å from it, with z along the fault's normal.", "cell_ang": [[13.911, -8.031, 0.0], [0.0, 16.063, 0.0], [0.0, 0.0, 18.946]], "at_a_height_of_2.17_ang": ["Li 0.000 0.000 0.000", "Te -2.297 -1.326 1.133", "Te 2.297 -1.326 1.133", "Te 0.000 2.652 1.133", "Cd -2.413 -1.393 -1.756", "Cd 2.414 -1.393 -1.756", "Cd 0.000 2.787 -1.756", "Cd 0.000 -2.743 2.143", "Cd 2.376 1.372 2.143", "Cd -2.376 1.372 2.143", "Te 0.000 -2.650 -2.622", "Te -2.295 1.326 -2.622", "Te 2.296 1.326 -2.622"], "at_the_reference": ["Li 0.000 0.000 0.000", "Te 0.000 0.000 -2.828", "Te -2.309 -1.333 0.944", "Te 2.309 -1.333 0.944", "Te 0.000 2.667 0.944", "Cd -2.378 -1.373 -1.943", "Cd 2.379 -1.373 -1.943", "Cd 0.000 2.746 -1.943", "Cd 2.380 1.374 1.950", "Cd 0.000 -2.748 1.950", "Cd -2.380 1.374 1.950"]}, "run_times": ["r²SCAN relaxation of the perfect crystal, in the DFT code (2 atoms): 9 s on 8 vCPUs (AMD EPYC).", "r²SCAN relaxation of a fault, with single points of it and of the perfect crystal, in the DFT code, 2 runs (10 to 28 atoms): 30 to 155 s each on 16 vCPUs (AMD EPYC).", "a search of a guest's sites and forms on the learned potential PET-MAD (120 atoms): 139 s on 16 vCPUs (AMD EPYC).", "r²SCAN runs of the wide cell without a guest, in the DFT code, 2 runs (120 atoms): 37 to 125 s each on 16 vCPUs (AMD EPYC, AMD EPYC 9755).", "r²SCAN relaxation and single point of a guest at one site, in the DFT code, 19 runs (121 atoms): 277 to 1,713 s each on 16 vCPUs (AMD EPYC, Intel Xeon).", "HSE06 single points on r²SCAN's structures, in the DFT code (121 atoms): 2,541 s on 32 vCPUs (Intel Xeon).", "PBEsol search for the perfect crystal's volume, in the DFT code (2 atoms): 4 s on 8 vCPUs (AMD EPYC).", "PBEsol single points on r²SCAN's structures, in the DFT code, 3 runs (121 atoms): 145 to 274 s each on 16 vCPUs (Intel Xeon)."]}